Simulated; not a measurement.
{"formula": "Ca2Ag3AlGe4", "space_group": "P-4m2", "property": "plasma frequency and Fermi velocity", "method": {"name": "r²SCAN", "program": "The DFT code and BoltzTraP2 26.3.1", "known_error": "In our tests on 28 metals, its plasma frequencies missed the measured ones by 13% in the median and were mostly too high, most of all in the magnets Fe and FeSn, at 1.7 and 2.6 times the measured."}, "notes": ["BoltzTraP2 interpolated the bands from 1632 irreducible k-points. The sums over the Fermi surface are at 300 K, without spin–orbit coupling. The plasma frequency is Drude's, unscreened. All electrons are taken to have one mean free path λ, which isn't calculated. Correlations that make electrons heavier are left out."], "values": {"plasma_frequency_eV": 4.63, "rms_fermi_velocity_1e5_m_per_s": 8.32, "resistivity_times_mean_free_path_1e-16_ohm_m2": 20.5, "lowest_plasma_frequency_eV": 1.5, "highest_plasma_frequency_eV": 5.57, "resistivity_times_mean_free_path_along_best_axis_1e-16_ohm_m2": 14.4, "resistivity_times_mean_free_path_along_worst_axis_1e-16_ohm_m2": 141}, "structure": {"cell": {"a": 4.185, "c": 11.591}, "sites": [["Ca", "2g", 0, 0.5, 0.2462], ["Ag", "1a", 0, 0, 0], ["Ag", "2g", 0, 0.5, 0.6443], ["Al", "1b", 0.5, 0.5, 0], ["Ge", "1c", 0.5, 0.5, 0.5], ["Ge", "1d", 0, 0, 0.5], ["Ge", "2g", 0, 0.5, 0.862]], "relaxed_in": "r²SCAN", "starting_structure": "a guess, made by putting other elements into a known structure and scaling its cell"}, "ground_state": {"method": "r²SCAN", "program": "dft", "energy_above_hull_meV_per_atom": 71, "magnetic_order": "none"}, "notes_on_the_results": {"notes": ["The plasma frequency is 5.57 eV in the ab plane and 1.50 along c, with a root mean square of 4.63. On their own k-mesh, these sums have 0.24 states per eV and atom at the Fermi level.", "The resistivity times λ is 14.4 × 10⁻¹⁶ Ω m² in the ab plane and 141 along c, with a harmonic mean of 20.5."]}, "run_times": {"this_property": ["r²SCAN single point with band energies (10 atoms, 256 k-points, bands at 50 k-points): 24 s on 4 vCPUs (AMD EPYC).", "r²SCAN single point with band energies, 9 runs (10 atoms, 256 k-points): from 14 s (bands at 105 k-points) to 32 s (bands at 816 k-points) on 16 vCPUs (AMD EPYC), summing to 3.9 min.", "BoltzTraP2, band interpolation and Boltzmann transport, 5 runs (10 atoms, 4 bands): from 6 s (50 irreducible k-points) to 21 s (1,632 irreducible k-points) on 4 vCPUs (Intel Xeon), summing to 47 s.", "Together these used 67 vCPU-minutes."]}}